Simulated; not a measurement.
{"formula": "Li3AgAt4", "space_group": "I-42m", "property": "relaxed structure and formation energy", "method": {"name": "r²SCAN+rVV10", "program": "our DFT code", "known_error": "On compounds with a large volume per atom in our tests, it missed measured formation enthalpies by 0.06 eV per atom and volumes by 1.7% on average."}, "notes": ["A learned potential took the relaxation's first steps, and DFT finished it. No distortion of lower symmetry was looked for, except any that an order of spins or orbitals brings, so the crystal may be unstable against one.", "The values with spin–orbit coupling rest on a further run, with no atom moved. All the others leave it out. In our tests on six compounds, our DFT code and VASP differed by 0.01 eV per atom on average in the coupling's effect on the formation energy.", "The hull is built from a list of measured and predicted phases of these elements, in the same method. Most of those were relaxed by a learned potential and then loosely by DFT, which in a few left the potential's cell as it was.", "A label such as Li1 counts that element's sites, in the structure's order.", "The formation energy is relative to bcc Li, fcc Ag and solid At₂ (a calculated form, as the solid has never been made).", "Our list of phases has no other structure of this formula, so none was compared.", "Nearly all the compounds of At from which the hull is built are copies of like elements' compounds, so a missing competing phase is likelier than usual.", "Spin–orbit coupling, left out unless a result names it, is strong in At. In our r²SCAN tests it raised four astatides' formation energies by 0.2 eV per At atom, lowered KAtF₄'s by as much, and narrowed the astatides' gaps by up to 0.9 eV.", "Astatine has no stable isotope, so this crystal is radioactive.", "The gap in r²SCAN+rVV10 is typically 20 to 30% too narrow, by our tests.", "With spin–orbit coupling a gap in r²SCAN+rVV10 is usually too narrow, so it needn't be nearer the real one than the gap without."], "structure": {"cell": {"a": 6.592, "c": 13.171}, "sites": [["Li", "2a", 0, 0, 0], ["Li", "4d", 0, 0.5, 0.25], ["Ag", "2b", 0, 0, 0.5], ["At", "8i", 0.2444, 0.2444, 0.1275]], "relaxed_in": "r²SCAN+rVV10", "before_relaxation": {"source": "a guess, made by putting other elements into another crystal's structure, with its cell estimated from like compounds, by learned potentials and a fit to DFT's volumes", "space_group": "I-42m", "cell": {"a": 6.652, "c": 13.295}, "sites": [["Li", "2a", 0, 0, 0], ["Li", "4d", 0, 0.5, 0.25], ["Ag", "2b", 0, 0, 0.5], ["At", "8i", 0.2462, 0.2462, 0.1267]]}}, "values": {"formation_energy_eV_per_atom": -0.872, "energy_above_hull_meV_per_atom": 26, "band_gap_eV": 2.79, "gap_is_direct": true, "least_direct_gap_eV": 2.79, "density_g_per_cm3": 5.62, "volume_Å3_per_atom": 35.77, "magnetic_order": "none", "formation_energy_with_spin_orbit_eV_per_atom": -0.757, "band_gap_with_spin_orbit_eV": 2.0, "least_direct_gap_with_spin_orbit_eV": 2.0, "dimensions_of_bonding": 3, "is_polar": false, "nearest_neighbours_Å": {"Li–At": 2.83, "Ag–At": 2.92}, "neighbours": {"Li1": "4 At at 2.83 Å [LiAt₄ tetrahedron]", "Li2": "4 At at 2.84 Å [LiAt₄ tetrahedron]", "Ag": "4 At at 2.92 Å [AgAt₄ tetrahedron]", "At": "3 Li (1 at 2.83 and 2 at 2.84 Å) and 1 Ag at 2.92 Å"}, "lowest_mixture_of_other_formulas": [{"formula": "LiAt", "space_group": "P6_3/mmc", "share_of_atoms": 0.75, "formation_energy_eV_per_atom": -1.147, "structure_is_by_analogy": true}, {"formula": "AgAt", "space_group": "P6_3mc", "share_of_atoms": 0.25, "formation_energy_eV_per_atom": -0.152, "structure_is_by_analogy": true}], "energy_above_that_mixture_meV_per_atom": 26}, "notes_on_the_results": {"notes": ["The relaxed crystal is itself among the listed phases, one built by analogy with a form of Li₃AgI₄.", "No moments survive from a start with parallel spins.", "The band gap is direct, at Γ."]}, "run_times": {"relaxation_and_ground_state": ["The learned potential PET-MAD, first guess at the structure, which DFT may not use (8 atoms): 11 s on 4 vCPUs (Intel Xeon).", "Our DFT code, r²SCAN+rVV10 single point, 2 runs (8 atoms): 21 s (3×3×3 k-mesh) and 1.7 min (32 k-points, spin-polarised) on 4 vCPUs (Intel Xeon).", "Our DFT code, r²SCAN+rVV10 relaxation (8 atoms, 32 k-points, 15 steps): 5.2 min on 4 vCPUs (Intel Xeon).", "Our DFT code, r²SCAN+rVV10 relaxation (8 atoms, 147 k-points, 2 steps): 17 s on 16 vCPUs (Intel Xeon).", "Our DFT code, r²SCAN+rVV10 single point with band energies, 4 runs (8 atoms, 32 k-points): from 17 s to 34 s (both of those: bands at 11 k-points) on 4 vCPUs, summing to 1.7 min.", "Our DFT code, r²SCAN+rVV10+SOC single point with band energies, 2 runs (8 atoms, 3×3×3 k-mesh): 24 s (bands at 8 k-points) and 72 s (with a search for the band edges over many further k-points) on 16 vCPUs (Intel Xeon).", "Together these used 67 vCPU-minutes."]}}